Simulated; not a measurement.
{"series": "Adsorption of the hydrides of Si, P, S and Cl on a free monolayer of WSe₂", "what_changes": "the element", "about": "These values are gathered from the members' own records, and the series may have further members that aren't given here. A pair of members is compared in the methods that have both. The methods disagree on it if two put it in opposite orders, each by more than any stated margin, and it's otherwise too close to tell if one is within that margin. Signs are counted likewise. A percentage is null where the mean size is within the margin. Agreement between methods doesn't show that they're right.", "quantities": [{"quantity": "adsorption energy, in eV", "methods_and_checks": ["Plane-wave PAW DFT, with one adsorbate in a periodic slab's cell. A learned potential proposed the poses, r²SCAN+rVV10 relaxed the best, and the other functionals took its lowest structure, which they relaxed again on metals and left as it was elsewhere, so another form may be lower in them. Each value is for the lowest structure found in which the adsorbate stays whole, counted from the clean slab and the free adsorbate, and is negative for binding. A member that reacted in every start, or in effect in its lowest structure, is missing. Reactions weren't searched for and no barrier was calculated, so a member with no remark on a lower product may be only metastable too. Members can also differ in their cell, as each one's coverage shows, and unlike surfaces in their slab's thickness and in how fully they're ended."], "members": [{"member": "SiH4", "note": "0.7 per nm²; no bond to the surface; its class is unchecked against measurements", "r²SCAN+rVV10": -0.18, "rev-vdW-DF2": -0.18, "RPBE-D3": -0.23, "HSE06-D3": -0.33, "ωB97M-V": -0.23}, {"member": "PH3", "note": "0.7 per nm²; no bond to the surface; its class is unchecked against measurements", "r²SCAN+rVV10": -0.18, "rev-vdW-DF2": -0.18, "RPBE-D3": -0.21, "HSE06-D3": -0.31, "ωB97M-V": -0.22}, {"member": "H2S", "note": "0.7 per nm²; no bond to the surface; its class is unchecked against measurements", "r²SCAN+rVV10": -0.16, "rev-vdW-DF2": -0.16, "RPBE-D3": -0.2, "HSE06-D3": -0.27, "ωB97M-V": -0.19}, {"member": "HCl", "note": "0.7 per nm²; hydrogen-bonded; its class is unchecked against measurements", "r²SCAN+rVV10": -0.16, "rev-vdW-DF2": -0.16, "RPBE-D3": -0.2, "HSE06-D3": -0.25, "ωB97M-V": -0.16}], "agreement": {"margin": 0.05, "all methods": {"on_each_member's_sign": {"agree": 4, "disagree": 0}, "on_each_pair's_order": {"agree": 0, "disagree": 0, "too_close_to_tell": 6}}, "rev-vdW-DF2 against r²SCAN+rVV10": {"on_each_member's_sign": {"agree": 4, "disagree": 0}, "on_each_pair's_order": {"agree": 0, "disagree": 0, "too_close_to_tell": 6}, "mean_difference": 0.0, "mean_absolute_difference_as_percent_of_the_mean_size": 0.0, "mean_absolute_difference_in_changes_between_members_as_percent_of_their_mean_size": null}, "RPBE-D3 against r²SCAN+rVV10": {"on_each_member's_sign": {"agree": 4, "disagree": 0}, "on_each_pair's_order": {"agree": 0, "disagree": 0, "too_close_to_tell": 6}, "mean_difference": -0.04, "mean_absolute_difference_as_percent_of_the_mean_size": 23.5, "mean_absolute_difference_in_changes_between_members_as_percent_of_their_mean_size": null}, "HSE06-D3 against r²SCAN+rVV10": {"on_each_member's_sign": {"agree": 4, "disagree": 0}, "on_each_pair's_order": {"agree": 0, "disagree": 0, "too_close_to_tell": 6}, "mean_difference": -0.12, "mean_absolute_difference_as_percent_of_the_mean_size": 70.6, "mean_absolute_difference_in_changes_between_members_as_percent_of_their_mean_size": null}, "ωB97M-V against r²SCAN+rVV10": {"on_each_member's_sign": {"agree": 4, "disagree": 0}, "on_each_pair's_order": {"agree": 0, "disagree": 0, "too_close_to_tell": 6}, "mean_difference": -0.03, "mean_absolute_difference_as_percent_of_the_mean_size": 17.6, "mean_absolute_difference_in_changes_between_members_as_percent_of_their_mean_size": null}}}]}